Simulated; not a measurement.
{"material": "perovskite CaTiO₃ with 3 Y for Ca and 3 Al for Ti in 8 formula units, with its cations in a quasi-random order, stress-free", "wanted": "its energy against competing phases", "series": ["perovskite CaTiO₃ with 3 M for Ca and 3 Al for Ti in 8 formula units, with its cations in a quasi-random order, stress-free: M changes", "perovskite ATiO₃ with 3 Y for A and 3 Al for Ti in 8 formula units, with its cations in a quasi-random order, stress-free: A changes", "perovskite CaTiO₃ with n times 1 Y for Ca and 1 Al for Ti, with its cations in a quasi-random order, stress-free: the share changes"], "method": "Plane-wave PAW DFT in VASP 6.6.1 (a patched build, r10), at 0 K and without spin, in a neutral periodic cell, Ca₅Y₃Ti₅Al₃O₂₄. It has a cutoff of 600 eV, mostly the GW potentials, a correction for Pulay stress, and 8 k-points, moved a quarter of a step off Γ. Its cations' order is the one in that cell whose pair correlations are nearest to a random alloy's. The learned potential PET-MAD searched for distortions from 34 shaken starts, and PBEsol relaxed its lowest 3 minima and went on from the lowest. As the cell repeats, its added Y and Al atoms form endless sheets of sites under 4 Å apart. Each functional relaxed the atoms and the lattice itself, and went on downhill wherever a vibration at Γ was unstable, alone or with a strain, whose stiffness was taken from the learned potential. So only distortions with this cell's period were tried. Each other phase has its own search and relaxations, in a cell and on a k-mesh of its own. HSE06's energies are for the r²SCAN+rVV10 structures, as PBEsol's on a fine k-mesh plus the hybrid's change from it on a coarse one.", "definitions": "A formula unit is that of the undoped host, CaTiO₃, with its share of any added or missing atoms. Energies have no zero-point or thermal part, and no surfaces. A cell's framework is the bonds of the cations on Ti's sites, up to 1.3 times each one's mean length. The cell counts as its phase while it keeps most of the ideal framework's bonds, gains few others, and keeps roughly its shape, so it may be tilted, distorted, or rebuilt around a dopant. Coordinations are Hoppe's effective ones. Other compounds of these elements, which weren't tried, may lie lower.", "known_errors": ["These energies have no check against measurements for such oxides.", "In four cases, finer k-meshes moved these energies by up to 1.5 meV per formula unit (6% of that difference), and HSE06's by up to 4 meV (1% of that one).", "A doped cell is one arrangement, and not an average over them. So the arrangement, and the cell's shape, can decide the sign of a change, and of a trend with the share.", "The learned potential slightly favours polar forms. Of the first 135 cells that were searched again from another seed, two ended lower, by 1 and 4 meV per formula unit. "], "a_formula_unit_could_split_into": {"perovskite CaTiO₃": 0.625, "perovskite YAlO₃": 0.375}, "its energy over the compounds into which it could split, in meV per formula unit": {"r²SCAN+rVV10": 52.9, "PBEsol": 45.2, "LDA": 42.2, "HSE06": 54.6, "methods_agree_on_the_sign": "yes"}, "each_phase_in_r²SCAN+rVV10": {"perovskite": {"space_group": "P1", "a_b_c_A": [3.754, 3.766, 3.779], "volume_per_formula_unit_A3": 53.43, "mean_bond_A_and_coordination": {"Ca": [2.455, 7.7], "Y": [2.381, 7.6], "Ti": [1.946, 5.9], "Al": [1.914, 6.0]}, "framework's_bonds": {"ideal": 48, "lost": 0, "new": 0}, "largest_shift_from_an_ideal_site_A": 0.6, "HSE06_gap_eV": 3.97}, "perovskite CaTiO₃": {"space_group": "Pnma", "a_b_c_A": [3.813, 3.813, 3.802], "volume_per_formula_unit_A3": 55.25, "mean_bond_A_and_coordination": {"Ca": [2.462, 7.7], "Ti": [1.953, 6.0]}, "framework's_bonds": {"ideal": 24, "lost": 0, "new": 0}, "largest_shift_from_an_ideal_site_A": 0.44, "HSE06_gap_eV": 3.97}, "perovskite YAlO₃": {"space_group": "Pnma", "a_b_c_A": [3.705, 3.705, 3.681], "volume_per_formula_unit_A3": 50.53, "mean_bond_A_and_coordination": {"Y": [2.368, 7.5], "Al": [1.902, 6.0]}, "framework's_bonds": {"ideal": 24, "lost": 0, "new": 0}, "largest_shift_from_an_ideal_site_A": 0.45, "HSE06_gap_eV": 7.38}}, "run_times": ["a search with the learned potential PET-MAD, 3 runs (20 to 40 atoms): 88 to 114 s each on 16 vCPUs (AMD EPYC).", "PBEsol relaxation in VASP, 4 runs (40 atoms): 173 to 306 s each on 32 vCPUs (AMD EPYC, Intel Xeon).", "PBEsol forces on displaced atoms in VASP, 13 runs (40 atoms): 913 to 1,928 s each on 32 vCPUs (AMD EPYC, Intel Xeon).", "r²SCAN+rVV10 relaxation in VASP (40 atoms): 667 s on 32 vCPUs (Intel Xeon).", "PBEsol permittivity and Born charges by perturbation theory in VASP, 2 runs (40 atoms): 1,360 to 1,687 s each on 32 vCPUs (AMD EPYC).", "r²SCAN+rVV10 forces on displaced atoms in VASP, 9 runs (40 atoms): 542 to 1,197 s each on 32 vCPUs (AMD EPYC, Intel Xeon).", "r²SCAN+rVV10 relaxation under constant forces in VASP, 2 runs (40 atoms): 901 to 962 s each on 32 vCPUs (AMD EPYC, Intel Xeon).", "r²SCAN+rVV10 levels on a fine mesh in VASP (40 atoms): 663 s on 32 vCPUs (AMD EPYC).", "PBEsol relaxation under constant forces in VASP, 2 runs (40 atoms): 402 to 442 s each on 32 vCPUs (AMD EPYC).", "PBEsol levels on a fine mesh in VASP, 2 runs (40 atoms): 371 to 611 s each on 32 vCPUs (AMD EPYC, Intel Xeon).", "LDA relaxation in VASP (40 atoms): 327 s on 32 vCPUs (AMD EPYC).", "LDA forces on displaced atoms in VASP, 4 runs (40 atoms): 227 to 1,305 s each on 32 vCPUs (AMD EPYC).", "LDA permittivity and Born charges by perturbation theory in VASP (40 atoms): 847 s on 32 vCPUs (AMD EPYC).", "LDA relaxation under constant forces in VASP, 2 runs (40 atoms): 209 to 306 s each on 32 vCPUs (AMD EPYC, Intel Xeon).", "LDA levels on a fine mesh in VASP (40 atoms): 810 s on 32 vCPUs (AMD EPYC).", "HSE06 single point in VASP, 3 runs (20 to 40 atoms): 238 to 715 s each on 32 vCPUs (AMD EPYC).", "dielectric-dependent hybrid single point in VASP (40 atoms): 831 s on 32 vCPUs (AMD EPYC).", "PBEsol relaxation in VASP, 4 runs (20 atoms): 72 to 145 s each on 16 vCPUs (AMD EPYC, Intel Xeon).", "PBEsol forces on displaced atoms in VASP, 4 runs (20 atoms): 243 to 636 s each on 16 vCPUs (AMD EPYC, Intel Xeon).", "r²SCAN+rVV10 relaxation in VASP, 2 runs (20 atoms): 420 to 630 s each on 16 vCPUs (AMD EPYC).", "PBEsol permittivity and Born charges by perturbation theory in VASP, 2 runs (20 atoms): 324 to 872 s each on 16 vCPUs (AMD EPYC).", "r²SCAN+rVV10 forces on displaced atoms in VASP, 5 runs (20 atoms): 353 to 1,066 s each on 16 vCPUs (AMD EPYC, Intel Xeon).", "LDA relaxation in VASP, 2 runs (20 atoms): 111 to 141 s each on 16 vCPUs (AMD EPYC).", "LDA forces on displaced atoms in VASP, 3 runs (20 atoms): 150 to 623 s each on 16 vCPUs (AMD EPYC, Intel Xeon).", "PBEsol levels on a fine mesh in VASP, 2 runs (20 atoms): 95 to 107 s each on 16 vCPUs (AMD EPYC, Intel Xeon)."]}